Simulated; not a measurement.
{"material": "amorphous GeO₂ on Ge(001), slab 2 of 3", "what": "A dielectric film's permittivity, and the inverse capacitance of its ideal interface, calculated in r²SCAN+rVV10", "check_against_measurements": "Neither the interface capacitance nor the permittivity was checked against measurements on such a channel. On six capacitors the same method's interface capacitance failed its check, doing worse than guessing. So it is only this model interface's, and shouldn't be taken for a real device's.", "starting_cell": "A slab has 20 Å of the channel, at r²SCAN's lattice from VASP, under 16 Å of the insulator, in a cell of 65 Å² with vacuum on both sides. Hydrogen closes the channel's back, and one of its deep planes is held. The film is one small network of tetrahedra, which stands in for the glass but repeats with the cell. Its own bonds all join a cation to an anion, hydrogen closes its top, and the interface is abrupt, with no interlayer. By our own rule, the channel's 8 cut bonds go to the film's anions. 16 networks were annealed by switching bonds under a model of springs. The learned potential PET-MAD relaxed 12 of low energy, of which 12 kept their bonds. r²SCAN in our DFT code (PAW, 500 eV) relaxed the lowest 3 of those to 0.04 eV/Å. The runs that made it aren't among those below.", "relaxation": "r²SCAN+rVV10 in our DFT code relaxed that cell again, to 0.01 eV/Å, on r²SCAN's lattice, at which it leaves the channel in slight tension (about 0.6% in Ge), with no spin and with only its lowest 3 Å held. No atom moved more than 0.53 Å. It wasn't searched for unstable modes.", "warnings": ["The channel is only about 2 to 3 nm thick, so it is a quantum well and not a wafer's inversion layer. The inverse capacitance includes the carriers' depth in it, and so depends on its thickness, on their sign and density, and on whether the interface holds them. In many such cells they spread through the whole well.", "The k-mesh is too coarse to resolve the subbands away from Γ, or any other valleys, and there is no spin–orbit coupling. Neither effect was tested.", "So small a cell of a glass gives only rough values."], "definitions": "The permittivity is along the film's normal. For a film of thickness t, 1/C per area is t/(ε ε₀) plus this one interface's inverse capacitance, and a capacitor's other interface adds its own. t counts from an arbitrary plane between the two sides, at the height 27.43 Å in the structure below, and each Å by which that plane is moved into the film adds 11.29/ε m²/F. A negative value only means that the film acts thinner than t. The added oxide thickness is the same quantity in Å of SiO₂. The channel's quantum capacitance is left out, and is a further term in series, which can be far larger.", "with_relaxed_ions": {"method": "r²SCAN+rVV10, on 3×3 k-points with 0.026 eV of Fermi–Dirac smearing. A charged sheet over the film draws in 3×10¹² holes per cm², and the values come from a straight line through the potential's change in the film. The ions relax in its field, at 0 K, with the film free along its normal and in shear but clamped in its plane. Constant forces cancel those that the first relaxation left.", "program": "Our DFT code (PAW, 500 eV)", "known_error": "The inverse capacitance depends on the model by several m²/F. Two of CaF₂ on Si(111), with 20 and 30 Å of Si, differ by 3.2. Four of SiO₂ on Si(001), with different bonding, were nearly 5 apart in a trial, which missed our bar of 2.9. The permittivity's error is unknown here. In thicker, unstrained crystalline films on metals it was a median of 4% from measurements, but four of five above 30 were 18 to 110% too high.", "warnings": ["Some of these results are doubtful; see the notes after them."], "errors_from_the_lines_bend_and_any_leak_alone": {"permittivity": 0.1, "inverse_capacitance_m2_per_F": 0.3}, "static_permittivity": 5.68, "inverse_interface_capacitance_m2_per_F": 1.9, "added_oxide_thickness_A": 0.7, "notes_on_the_results": {"warnings": ["The gate stack's results may be inaccurate because the permittivity varies by 1.8% near the middle of the film. Use a thicker film of one material."]}}, "with_frozen_ions": {"method": "r²SCAN+rVV10, on 3×3 k-points with 0.026 eV of Fermi–Dirac smearing. A charged sheet over the film draws in 3×10¹² holes per cm², and the values come from a straight line through the potential's change in the film. The ions are frozen.", "program": "Our DFT code (PAW, 500 eV)", "known_error": "The inverse capacitance depends on the model by several m²/F. Two of CaF₂ on Si(111), with 20 and 30 Å of Si, differ by 3.2. Four of SiO₂ on Si(001), with different bonding, were nearly 5 apart in a trial, which missed our bar of 2.9. The permittivity's error is unknown here. In thicker, unstrained crystalline films on metals it was 5% too high on average.", "warnings": ["Some of these results are doubtful; see the notes after them."], "errors_from_the_lines_bend_and_any_leak_alone": {"permittivity": 0.03, "inverse_capacitance_m2_per_F": 0.3}, "electronic_permittivity": 2.79, "inverse_interface_capacitance_m2_per_F": 2.4, "added_oxide_thickness_A": 0.8, "notes_on_the_results": {"warnings": ["The gate stack's results may be inaccurate because the permittivity varies by 1.0% near the middle of the film. Use a thicker film of one material."]}}, "structure": {"about": "As relaxed above.", "cell_in_the_plane_A": [[8.033, 0.0], [0.0, 8.033]], "symbols": "Ge Ge Ge Ge Ge Ge Ge Ge Ge Ge Ge Ge Ge Ge Ge Ge Ge Ge Ge Ge Ge Ge Ge Ge Ge Ge Ge Ge Ge Ge Ge Ge Ge Ge Ge Ge Ge Ge Ge Ge Ge Ge Ge Ge Ge Ge Ge Ge Ge Ge Ge Ge Ge Ge Ge Ge Ge Ge Ge Ge H H H H H H H H Ge Ge Ge Ge Ge Ge Ge Ge Ge Ge Ge Ge Ge Ge Ge Ge Ge Ge Ge Ge O O O O O O O O O O O O O O O O O O O O O O O O O O O O O O O O O O O O O O O O O O H H H H", "positions_A": "0.41 4.03 27.05; 0.38 7.93 27.17; 3.67 7.98 27.02; 3.68 4.09 26.99; 0.04 6.01 25.70; 0.04 1.95 25.83; 3.95 6.04 25.59; 4.01 2.00 25.76; 1.97 6.04 24.19; 2.00 1.99 24.32; 6.04 6.02 24.33; 6.06 1.99 24.41; 1.99 3.98 22.88; 2.00 0.03 22.85; 6.04 8.05 22.94; 6.04 3.99 22.95; 8.02 3.99 21.49; 8.02 8.05 21.48; 4.04 8.04 21.50; 4.03 3.99 21.53; 8.02 6.02 20.10; 8.01 2.01 20.06; 4.03 6.01 20.12; 4.03 2.00 20.09; 2.01 6.02 18.71; 2.01 2.00 18.69; 6.02 6.02 18.69; 6.02 2.01 18.66; 2.01 4.02 17.29; 2.01 8.02 17.29; 6.02 8.02 17.27; 6.02 4.02 17.27; 8.04 4.01 15.88; 8.04 8.02 15.88; 4.01 8.02 15.87; 4.01 4.02 15.87; 8.04 6.02 14.47; 8.04 2.00 14.47; 4.01 6.02 14.46; 4.01 2.00 14.47; 2.01 6.02 13.06; 2.01 2.00 13.06; 6.03 6.02 13.06; 6.03 2.00 13.07; 2.01 4.01 11.66; 2.01 8.03 11.65; 6.03 8.03 11.66; 6.03 4.01 11.66; 8.03 4.01 10.25; 8.03 8.03 10.25; 4.02 8.03 10.25; 4.02 4.01 10.25; 8.03 6.02 8.85; 8.03 2.00 8.85; 4.02 6.02 8.85; 4.02 2.00 8.85; 2.01 6.02 7.47; 2.01 2.01 7.47; 6.02 6.02 7.47; 6.02 2.01 7.47; 2.01 4.83 6.50; 2.01 7.22 6.50; 2.01 3.21 6.50; 2.01 0.81 6.50; 6.02 4.83 6.50; 6.02 7.22 6.50; 6.02 0.81 6.50; 6.02 3.21 6.50; 2.52 6.41 37.42; 1.02 1.13 38.15; 3.19 3.48 38.09; 5.16 2.44 40.40; 7.66 3.61 30.12; 0.59 6.01 42.05; 5.40 5.97 33.83; 1.70 2.06 34.27; 4.52 0.96 34.18; 4.55 7.74 30.14; 6.71 5.19 39.69; 4.50 7.47 39.67; 5.96 4.78 36.62; 3.27 2.11 31.67; 1.82 0.72 41.21; 2.52 5.13 34.42; 0.24 5.93 32.18; 7.06 1.97 35.86; 7.60 0.41 30.24; 4.64 4.44 30.07; 4.75 4.42 28.34; 4.46 6.07 30.67; 4.73 7.86 28.41; 3.08 7.64 40.67; 5.53 1.21 35.56; 6.73 5.47 32.86; 2.06 7.96 27.74; 6.04 3.64 30.74; 3.68 3.14 39.74; 4.06 4.86 33.62; 3.30 3.46 30.59; 0.39 7.51 31.46; 0.29 1.99 30.06; 2.12 4.87 38.15; 0.89 1.34 39.87; 6.82 5.43 37.97; 2.89 0.91 34.82; 1.44 6.03 33.42; 4.55 3.83 37.05; 0.16 1.37 34.69; 1.75 2.25 32.54; 2.36 2.06 37.50; 0.18 5.71 40.35; 4.05 7.02 38.04; 3.20 0.60 30.77; 4.89 7.54 33.30; 5.77 6.13 35.54; 5.95 0.54 30.77; 1.90 3.63 35.03; 7.59 7.63 28.69; 7.53 1.66 37.50; 2.84 6.21 35.74; 4.53 2.16 32.90; 5.39 6.13 40.37; 5.46 0.89 39.63; 7.50 4.23 28.50; 0.65 4.68 31.04; 6.94 3.70 35.66; 2.06 4.05 27.70; 1.20 7.49 37.71; 0.78 7.76 42.21; 6.51 3.49 40.06; 7.46 5.64 42.96; 1.91 5.31 42.31; 4.96 2.29 41.90; 2.34 1.87 42.04"}, "run_times": ["r²SCAN+rVV10 relaxation of the stack in our DFT code (134 atoms): 528 s on 16 vCPUs (AMD EPYC).", "r²SCAN+rVV10 gating of the stack with frozen ions in our DFT code (134 atoms): 670 s on 16 vCPUs (AMD EPYC).", "r²SCAN+rVV10 gating of the stack with relaxed ions in our DFT code (134 atoms): 1,931 s on 32 vCPUs (AMD EPYC)."]}